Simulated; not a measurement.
{"material": "F-43m GaN(110) on Cmc2₁ BaZnF₄(110)", "family": "junctions of semiconductors and insulators", "design": {"substrate": "BaZnF4", "film": "GaN F-43m", "fit": 1}, "method": "One abrupt interface between two stoichiometric slabs in vacuum, at 0 K, with the film strained to the substrate. Indices are on the axes of each space group's standard setting. Each crystal was relaxed beforehand in r²SCAN+rVV10 in VASP. The learned potential PET-MAD ranked its faces and endings, and with D3 chose the arrangement, and but for magnetic metals and some other magnets set the film's thinning and inner displacements and each slab's far face, which DFT holds as they are. r²SCAN+rVV10 in our DFT code (PAW, 480 eV, dipole correction) relaxed up to 6 Å on each side of the interface, and the same atoms of each slab alone, for up to three pairs of endings. The values are those of the pair with the highest work of separation less the cost of its two cuts, which is the potential's less what the bare slabs gain in DFT. Band edges are those of the unstrained bulk crystals in HSE06, plus any spin–orbit shift from r²SCAN in VASP, lined up by the atoms' potentials in each slab's middle, and followed to the interface along any field there.", "check_against_measurements": {"summary": "The valence offsets were compared with published measurements on 103 pairs, whatever face was measured, and the conduction offsets on 40, many of them derived from measured gaps. They were 0.91 and 0.93 eV off (root mean square). Half of the valence offsets were within 0.38 eV, but 19 missed by over 1 eV, and the worst by 3.9 eV. Sorted afterwards, those with a face that is said to be made neutral by a partly filled plane, or with a warning of a field, did no better than predicting no change, and those with a gap of over 6 eV were about 1.2 eV off. The work and the dipole are unchecked. About a fifth of the library was added after this comparison: most of its magnets, ordered alloys and semimetals, every crystal of over 24 atoms, and those with Pr, Nd or a noble gas.", "properties": {"valence offset": {"bar": "missed, with a mean error in a change of 0.92 eV, against a bar of 0.35 and 1.76 for predicting no change", "least_change_taken_as_resolved": "0.95 eV"}, "conduction offset": {"bar": "missed, with a mean error in a change of 0.70 eV, against a bar of 0.35 and 1.42 for predicting no change", "least_change_taken_as_resolved": "0.95 eV"}}}, "known_limit": "Our DFT code often warns that a k-mesh, which is shifted off Γ, lacks the crystal's symmetry. For 107 bulk crystals with that warning, the HSE06 gaps were within 0.1 eV of VASP's. Its effect on the slabs is untested.", "warnings": ["Nothing tests how far the two crystals would react in time, or whether this interface could be grown. Other faces, endings or oxygen contents can give very different values."], "caution": "Some of these results are doubtful; see the notes after them.", "substrate": {"formula": "BaZnF4", "space_group": "Cmc2_1", "lattice_lengths_A": [4.213, 14.326, 5.765], "face": "(110)", "cells_in_the_ending": 1, "outer_planes_before_relaxing": "F, Zn at 0.5 Å, F₂ at 0.9 Å, BaF at 1.7 Å (the cut goes through a plane of ZnF₂, and leaves it partly filled, with F)", "on_the_relaxed_bare_face": "each element's outermost atom lies at a depth of 0.0 Å for F, 0.7 Å for Zn and 1.6 Å for Ba", "hse06_gap_eV": 7.17, "r2scan_rvv10_gap_without_spin_orbit_coupling_eV": 5.39, "spin_orbit_coupling_included": true, "bare_ionisation_energy_eV": 8.86, "bare_electron_affinity_eV": 1.69}, "film": {"formula": "GaN", "space_group": "F-43m", "lattice_lengths_A": [4.497, 4.497, 4.497], "face": "(110)", "cells_in_the_ending": 1, "outer_planes_before_relaxing": "GaN, GaN at 1.6 Å", "on_the_relaxed_bare_face": "each element's outermost atom lies at a depth of 0.0 Å for N and 0.2 Å for Ga", "note": "The lattice lengths are the unstrained crystal's, and the bare levels the strained film's.", "hse06_gap_eV": 3.0, "r2scan_rvv10_gap_without_spin_orbit_coupling_eV": 2.14, "spin_orbit_coupling_included": true, "bare_ionisation_energy_eV": 6.7, "bare_electron_affinity_eV": 3.7}, "fit": "3 cells of GaN(110) on 1 of BaZnF₄(110), with [1-1-2] along [001], in 43.0 Å² and 132 atoms; the film is strained by +4.7% and −4.1% in the plane and −0.2% along its normal", "values": {"valence_offset_eV": 2.12, "conduction_offset_eV": -2.04, "work_of_separation_J_per_m2": 1.31, "shortest_distance_across_A": 1.95, "interface_dipole_eV": -0.03, "alignment": "straddling (type I), with the lower conduction edge in GaN and the higher valence edge in GaN"}, "standard_errors": {}, "definitions": {"valence_offset_eV": "The film's valence edge less the substrate's.", "conduction_offset_eV": "The film's conduction edge less the substrate's.", "work_of_separation_J_per_m2": "The energy to part the interface into two relaxed slabs, with the film still strained.", "shortest_distance_across_A": "The shortest distance between an atom of the substrate and one of the film.", "interface_dipole_eV": "How far joining raises the film's levels against the substrate's, from where a common vacuum level puts them."}, "search": ["the learned potential PET-MAD, with D3's dispersion, relaxed 64 placings of 2 pairs of endings, and has a work of separation of 1.28 J/m² for this one", "BaZnF₄ ends, before relaxing and in one cell of its face, in F, Zn at 0.5 Å, F₂ at 0.9 Å, BaF at 1.7 Å (the cut goes through a plane of ZnF₂, and leaves it partly filled, with F)", "GaN ends, before relaxing and in one cell of its face, in GaN, GaN at 1.6 Å"], "other_endings": ["in the same DFT with BaZnF₄ ending in BaF, F₂ at 1.0 Å, ZnF at 1.5 Å, ZnF at 1.9 Å, which ranks 0.54 J/m² behind: valence offset +3.36 eV, conduction offset −0.80 eV, dipole +2.46 eV and work of separation 0.84 J/m², with a bare ionisation energy of 7.61 eV for BaZnF₄ and Ga–F nearest across (its joined cell's furthest atom, of F, moved 0.59 Å)"], "bonding": "shortest distance across 1.95 Å (Ga–F, the film's atom first); contacts within 1.17 times their covalent radii and 0.7 Å of both atoms' shortest: Ga–F 4.6 per nm² at 1.95 Å, N–Zn 2.3 per nm² at 1.95 Å, N–Ba 2.3 per nm² at 3.32 Å", "structure": {"cell_A": [[5.765, 0.0, 0.0], [0.0, 7.467, 0.0], [0.0, 0.0, 53.76]], "symbols": "F Zn F F Ba F F Ba F F Zn F F Zn F F Ba F F Ba F F Zn F F Zn F F Ba F F Ba F F Zn F F Zn F F Ba F F Ba F F Zn F F Zn F F Ba F F Ba F F Zn F Ga N Ga N Ga N Ga N Ga N Ga N Ga N Ga N Ga N Ga N Ga N Ga N Ga N Ga N Ga N Ga N Ga N Ga N Ga N Ga N Ga N Ga N Ga N Ga N Ga N Ga N Ga N Ga N Ga N Ga N Ga N Ga N Ga N Ga N Ga N Ga N", "substrate_atoms": 60, "positions_from_the_learned_potential_A": [[2.77, 2.72, 7.04], [2.82, 1.02, 7.76], [4.24, 7.26, 7.87], [1.52, 7.12, 7.92], [2.99, 4.8, 8.62], [5.36, 3.62, 9.13], [2.65, 1.68, 9.66], [5.76, 0.74, 9.84], [4.38, 6.07, 10.48], [1.37, 5.63, 10.5], [5.55, 4.51, 10.93], [3.63, 3.75, 11.25], [0.82, 2.93, 11.5], [2.68, 2.1, 11.72], [4.24, 0.97, 11.99], [1.48, 0.55, 12.09], [2.86, 5.9, 12.74], [5.52, 4.96, 13.04], [2.64, 2.84, 13.66], [5.75, 1.91, 13.93], [4.36, 7.25, 14.56], [1.35, 6.86, 14.67], [5.56, 5.72, 15.01], [3.7, 4.88, 15.26], [0.81, 4.11, 15.48], [2.67, 3.27, 15.73], [4.24, 2.13, 16.06], [1.48, 1.74, 16.18], [2.87, 7.08, 16.8], [5.52, 6.15, 17.08], [2.64, 4.03, 17.7], [5.75, 3.1, 17.98], [4.36, 0.97, 18.6], [1.35, 0.58, 18.72], [5.56, 6.91, 19.05], [3.7, 6.07, 19.3], [0.81, 5.3, 19.52], [2.67, 4.45, 19.77], [4.24, 3.32, 20.11], [1.48, 2.93, 20.22], [2.87, 0.8, 20.85], [5.52, 7.34, 21.12], [2.64, 5.21, 21.74], [0.01, 4.24, 22.03], [4.33, 2.17, 22.73], [1.35, 1.77, 22.82], [5.54, 0.61, 23.08], [3.68, 7.26, 23.25], [0.8, 6.41, 23.46], [2.68, 5.64, 23.81], [4.3, 4.63, 24.16], [1.54, 4.1, 24.5], [2.88, 1.86, 24.96], [5.48, 0.85, 25.12], [2.54, 6.6, 25.61], [0.02, 5.72, 25.98], [4.62, 3.3, 26.47], [1.52, 2.34, 27.68], [5.31, 2.12, 27.76], [5.42, 0.13, 27.84], [1.5, 4.26, 46.48], [3.19, 4.95, 46.72], [4.19, 4.36, 45.17], [0.31, 4.94, 45.13], [1.31, 4.36, 43.52], [1.28, 2.45, 43.55], [4.18, 4.37, 41.96], [0.32, 4.94, 41.96], [1.3, 4.37, 40.37], [1.28, 2.45, 40.37], [0.34, 6.86, 38.79], [0.32, 4.94, 38.79], [1.3, 4.37, 37.2], [3.2, 4.94, 37.2], [4.18, 4.37, 35.61], [0.32, 4.94, 35.61], [1.3, 4.37, 34.02], [1.28, 2.46, 34.02], [4.19, 4.38, 32.49], [0.32, 4.94, 32.43], [1.29, 4.37, 30.79], [1.29, 2.46, 30.82], [4.36, 4.34, 29.58], [0.28, 4.97, 29.22], [3.42, 6.75, 46.48], [5.11, 7.44, 46.72], [0.35, 6.85, 45.17], [2.23, 7.43, 45.13], [3.23, 6.85, 43.52], [3.21, 4.94, 43.55], [0.34, 6.86, 41.96], [2.24, 7.43, 41.96], [3.22, 6.86, 40.37], [3.2, 4.94, 40.37], [2.26, 1.88, 38.79], [2.24, 7.43, 38.79], [3.22, 6.86, 37.2], [5.12, 7.43, 37.2], [0.34, 6.86, 35.61], [2.24, 7.43, 35.61], [3.22, 6.87, 34.03], [3.19, 4.95, 34.04], [0.35, 6.86, 32.46], [2.24, 7.43, 32.46], [3.23, 6.88, 30.83], [3.17, 4.96, 30.9], [0.5, 6.83, 29.42], [2.26, 7.41, 29.31], [5.34, 1.77, 46.48], [1.27, 2.46, 46.72], [2.27, 1.87, 45.17], [4.15, 2.45, 45.13], [5.15, 1.88, 43.52], [5.13, 7.42, 43.55], [2.26, 1.88, 41.96], [4.16, 2.45, 41.96], [5.14, 1.88, 40.37], [5.12, 7.43, 40.37], [4.18, 4.37, 38.79], [4.16, 2.45, 38.79], [5.14, 1.88, 37.2], [1.28, 2.45, 37.2], [2.26, 1.88, 35.61], [4.16, 2.45, 35.61], [5.15, 1.88, 34.04], [5.12, 7.43, 34.04], [2.26, 1.88, 32.44], [4.16, 2.46, 32.45], [5.17, 1.86, 30.89], [5.13, 7.44, 30.88], [2.39, 1.78, 29.33], [4.17, 2.49, 29.31]], "relaxed_positions_A": [[2.77, 2.72, 7.04], [2.82, 1.02, 7.76], [4.24, 7.26, 7.87], [1.52, 7.12, 7.92], [2.99, 4.8, 8.62], [5.36, 3.62, 9.13], [2.65, 1.68, 9.66], [5.76, 0.74, 9.84], [4.38, 6.07, 10.48], [1.37, 5.63, 10.5], [5.55, 4.51, 10.93], [3.63, 3.75, 11.25], [0.82, 2.93, 11.5], [2.68, 2.1, 11.72], [4.24, 0.97, 11.99], [1.48, 0.55, 12.09], [2.86, 5.9, 12.74], [5.52, 4.96, 13.04], [2.64, 2.84, 13.66], [5.75, 1.91, 13.93], [4.36, 7.25, 14.56], [1.35, 6.86, 14.67], [5.56, 5.72, 15.01], [3.7, 4.88, 15.26], [0.81, 4.11, 15.48], [2.67, 3.27, 15.73], [4.24, 2.13, 16.06], [1.48, 1.74, 16.18], [2.87, 7.08, 16.8], [5.52, 6.15, 17.08], [2.64, 4.03, 17.7], [5.75, 3.1, 17.98], [4.36, 0.97, 18.6], [1.35, 0.58, 18.72], [5.56, 6.91, 19.05], [3.7, 6.07, 19.3], [0.81, 5.3, 19.52], [2.67, 4.45, 19.77], [4.24, 3.32, 20.11], [1.48, 2.93, 20.22], [2.87, 0.8, 20.85], [5.52, 7.34, 21.12], [2.64, 5.21, 21.74], [0.01, 4.24, 22.04], [4.33, 2.17, 22.72], [1.35, 1.77, 22.82], [5.54, 0.61, 23.09], [3.67, 7.27, 23.24], [0.8, 6.41, 23.46], [2.67, 5.65, 23.81], [4.29, 4.64, 24.15], [1.54, 4.11, 24.48], [2.87, 1.86, 24.96], [5.47, 0.85, 25.12], [2.54, 6.61, 25.61], [0.01, 5.72, 25.97], [4.62, 3.3, 26.46], [1.53, 2.35, 27.67], [5.32, 2.13, 27.76], [5.43, 0.14, 27.84], [1.51, 4.27, 46.48], [3.2, 4.95, 46.71], [4.2, 4.36, 45.17], [0.32, 4.95, 45.12], [1.31, 4.37, 43.51], [1.29, 2.45, 43.54], [4.18, 4.37, 41.95], [0.32, 4.95, 41.95], [1.3, 4.37, 40.37], [1.28, 2.46, 40.37], [0.34, 6.86, 38.78], [0.32, 4.95, 38.78], [1.3, 4.37, 37.19], [3.2, 4.95, 37.19], [4.18, 4.37, 35.61], [0.32, 4.95, 35.61], [1.3, 4.38, 34.01], [1.28, 2.46, 34.02], [4.18, 4.38, 32.48], [0.32, 4.94, 32.42], [1.29, 4.37, 30.78], [1.29, 2.47, 30.81], [4.35, 4.34, 29.55], [0.28, 4.97, 29.2], [3.43, 6.76, 46.48], [5.12, 7.44, 46.71], [0.36, 6.85, 45.17], [2.24, 7.44, 45.12], [3.23, 6.86, 43.51], [3.21, 4.94, 43.54], [0.34, 6.86, 41.95], [2.24, 7.44, 41.95], [3.22, 6.86, 40.37], [3.2, 4.95, 40.37], [2.26, 1.89, 38.78], [2.24, 7.44, 38.78], [3.22, 6.86, 37.19], [5.12, 7.44, 37.19], [0.34, 6.86, 35.61], [2.24, 7.44, 35.61], [3.22, 6.87, 34.02], [3.19, 4.95, 34.03], [0.35, 6.86, 32.45], [2.25, 7.44, 32.45], [3.23, 6.88, 30.83], [3.17, 4.96, 30.88], [0.5, 6.83, 29.41], [2.27, 7.41, 29.3], [5.35, 1.78, 46.48], [1.27, 2.47, 46.71], [2.28, 1.87, 45.17], [4.16, 2.46, 45.12], [5.16, 1.88, 43.51], [5.13, 7.43, 43.54], [2.26, 1.89, 41.95], [4.16, 2.46, 41.95], [5.15, 1.89, 40.37], [5.12, 7.44, 40.37], [4.18, 4.37, 38.78], [4.16, 2.46, 38.78], [5.15, 1.89, 37.19], [1.28, 2.46, 37.19], [2.26, 1.89, 35.61], [4.16, 2.46, 35.61], [5.15, 1.88, 34.03], [5.12, 7.43, 34.03], [2.26, 1.89, 32.43], [4.17, 2.46, 32.44], [5.18, 1.87, 30.88], [5.13, 7.44, 30.87], [2.39, 1.78, 29.33], [4.17, 2.5, 29.3]], "largest_force_eV_per_A": 0.056}, "notes_on_the_results": {"warnings": ["BaZnF₄'s bare levels, and so the dipole, are those of its partly filled plane, and may be far from a real surface's. So may the line-up, where the crystals hardly bond."]}, "run_times": ["structure search with the learned potential PET-MAD and D3 (132 atoms): 289 s on 16 vCPUs (Intel Xeon).", "r²SCAN+rVV10 potentials and edges of a bulk crystal in our DFT code, 2 runs (2 to 12 atoms): 6 s each on 16 vCPUs (AMD EPYC).", "HSE06 band edges of a bulk crystal in our DFT code, 2 runs (2 to 12 atoms): 4 to 31 s each on 16 vCPUs (AMD EPYC, Intel Xeon).", "r²SCAN+rVV10 relaxation of a slab in our DFT code, 5 runs (60 to 132 atoms): 56 to 749 s each on 16 vCPUs (AMD EPYC, Intel Xeon).", "r²SCAN+rVV10 single point of a slab in our DFT code, 5 runs (60 to 132 atoms): 55 to 220 s each on 16 vCPUs (Intel Xeon)."]}